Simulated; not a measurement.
{"series": "Adsorption of the chlorosilanes on diamond(111), with one H on each top C atom", "what_changes": "the number of Cl", "about": "These values are gathered from the members' own records, and the series may have further members that aren't given here. A pair of members is compared in the methods that have both. The methods disagree on it if two put it in opposite orders, each by more than any stated margin, and it's otherwise too close to tell if one is within that margin. Signs are counted likewise. A percentage is null where the mean size is within the margin. Agreement between methods doesn't show that they're right.", "quantities": [{"quantity": "adsorption energy, in eV", "methods_and_checks": ["Plane-wave PAW DFT, with one adsorbate in a periodic slab's cell. A learned potential proposed the poses, r²SCAN+rVV10 relaxed the best, and the other functionals took its lowest structure, which they relaxed again on metals and left as it was elsewhere, so another form may be lower in them. Each value is for the lowest structure found in which the adsorbate stays whole, counted from the clean slab and the free adsorbate, and is negative for binding. A member that reacted in every start, or in effect in its lowest structure, is missing. Reactions weren't searched for and no barrier was calculated, so a member with no remark on a lower product may be only metastable too. Members can also differ in their cell, as each one's coverage shows, and unlike surfaces in their slab's thickness and in how fully they're ended."], "members": [{"member": "SiH4", "note": "1.1 per nm²; no bond to the surface; its class is unchecked against measurements", "r²SCAN+rVV10": -0.17, "rev-vdW-DF2": -0.16, "RPBE-D3": -0.17, "HSE06-D3": -0.21, "ωB97M-V": -0.21}, {"member": "SiH2Cl2", "note": "1.1 per nm²; no bond to the surface; its class is unchecked against measurements", "r²SCAN+rVV10": -0.29, "rev-vdW-DF2": -0.26, "RPBE-D3": -0.28, "HSE06-D3": -0.35, "ωB97M-V": -0.36}, {"member": "SiCl4", "note": "1.1 per nm²; no bond to the surface; its class is unchecked against measurements", "r²SCAN+rVV10": -0.35, "rev-vdW-DF2": -0.3, "RPBE-D3": -0.32, "HSE06-D3": -0.41, "ωB97M-V": -0.42}], "agreement": {"margin": 0.05, "all methods": {"on_each_member's_sign": {"agree": 3, "disagree": 0}, "on_each_pair's_order": {"agree": 2, "disagree": 0, "too_close_to_tell": 1}}, "rev-vdW-DF2 against r²SCAN+rVV10": {"on_each_member's_sign": {"agree": 3, "disagree": 0}, "on_each_pair's_order": {"agree": 2, "disagree": 0, "too_close_to_tell": 1}, "mean_difference": 0.03, "mean_absolute_difference_as_percent_of_the_mean_size": 11.1, "mean_absolute_difference_in_changes_between_members_as_percent_of_their_mean_size": 22.2}, "RPBE-D3 against r²SCAN+rVV10": {"on_each_member's_sign": {"agree": 3, "disagree": 0}, "on_each_pair's_order": {"agree": 2, "disagree": 0, "too_close_to_tell": 1}, "mean_difference": 0.0133, "mean_absolute_difference_as_percent_of_the_mean_size": 4.9, "mean_absolute_difference_in_changes_between_members_as_percent_of_their_mean_size": 16.7}, "HSE06-D3 against r²SCAN+rVV10": {"on_each_member's_sign": {"agree": 3, "disagree": 0}, "on_each_pair's_order": {"agree": 3, "disagree": 0}, "mean_difference": -0.0533, "mean_absolute_difference_as_percent_of_the_mean_size": 19.8, "mean_absolute_difference_in_changes_between_members_as_percent_of_their_mean_size": 11.1}, "ωB97M-V against r²SCAN+rVV10": {"on_each_member's_sign": {"agree": 3, "disagree": 0}, "on_each_pair's_order": {"agree": 3, "disagree": 0}, "mean_difference": -0.06, "mean_absolute_difference_as_percent_of_the_mean_size": 22.2, "mean_absolute_difference_in_changes_between_members_as_percent_of_their_mean_size": 16.7}}}]}